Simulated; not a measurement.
{"material": "an amorphous solid of 50.0% C, 50.0% H by atoms, at 0.9 g/cm³", "nominal_atomic_percent": {"C": 50.0, "H": 50.0}, "how_its_cells_were_made": "Learned potentials, and not DFT, cooled six melts of 100 to 160 atoms. What became of them is those potentials' outcome in so small a cell, and needn't hold for a real film.", "remarks": ["Some of these results are doubtful; see the notes after them."], "no_result": "Its thermal conductivity was to be calculated by the theory of Allen and Feldman, in r²SCAN+rVV10 by the DFT code. Our mean needs 3 amorphous cells with a value, and it had 0.", "notes_on_the_results": {"remarks": ["1 of the 6 melts ended with crystallites or stacked layers, and is left out.", "At this density 5 of the 6 melts ended with a large hole, or with no network that runs through the cell in all three directions, and are left out."]}, "run_times": ["melt and quenches on learned NEPs in LAMMPS, and an anneal on PET-MAD-S 1.6, 6 runs (152 atoms): 6,570 to 8,361 s each on 4 vCPUs (AMD EPYC)."]}